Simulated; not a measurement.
{"material": "amorphous Si₆₉Al₂₅Sc₆ oxynitride with 37% N", "family": "silicate, aluminate and oxynitride glasses", "design": {"Al": 25, "Mg": 0, "Sr": 0, "La": 0, "Y": 0, "Sc": 6, "Ta": 0, "Ti": 0, "nitrogen": 37}, "nominal_atomic_percent": {"Si": 26.98, "Al": 9.78, "Sc": 2.35, "O": 38.36, "N": 22.53}, "method": "One small cell of this glass, which a learned potential quenched from the melt. r²SCAN in the DFT code relaxed the atoms without spin, in a cell whose volume the potential had set, and HSE06 was run on the result. A gap lies between a cell's highest filled and lowest empty levels at Γ, so tail and defect states count. The formation energy is from the elements' crystals and O₂ and N₂ molecules, with no correction. The quench is many orders of magnitude faster than any real melt's, and the glass has no hydrogen or pores, so a deposited film may be denser or lighter. This composition may crystallise, unmix or lose nitrogen when it is really melted.", "check_against_measurements": "None of these values has been checked against measurements.", "atoms_in_the_cell": {"Al": 8, "N": 18, "O": 30, "Sc": 2, "Si": 21}, "shows_crystalline_order": false, "formation_energy_ev_per_atom": -2.22, "r2scan_gap_ev": 3.153, "hse06_gap_ev": 4.322, "relaxation": {"converged": true, "steps": 7, "energy_change_ev": -0.099, "largest_force_left_ev_per_angstrom": 0.039}, "structure_from_the_learned_potential": {"cubic_cell_side_angstrom": 9.898, "positions_angstrom": {"Al": [[3.359, 4.151, 4.635], [2.105, 4.207, 9.384], [8.137, 7.887, 0.304], [4.313, 7.789, 8.339], [1.286, 1.587, 9.556], [0.519, 7.416, 3.558], [7.873, 2.678, 0.098], [0.575, 6.163, 0.719]], "N": [[3.969, 3.921, 2.889], [0.412, 1.815, 6.083], [8.71, 4.311, 6.812], [8.826, 6.645, 4.441], [4.293, 6.756, 2.257], [7.781, 3.537, 1.758], [6.272, 8.246, 3.818], [6.713, 1.103, 2.996], [2.345, 2.8, 0.567], [0.69, 8.851, 7.058], [6.823, 6.199, 5.783], [7.011, 3.87, 8.896], [0.871, 9.299, 3.24], [8.081, 0.051, 5.363], [1.509, 3.837, 7.678], [2.446, 9.802, 5.511], [5.307, 6.132, 8.125], [7.281, 6.254, 0.433]], "O": [[0.755, 0.205, 0.518], [9.888, 7.488, 9.571], [6.984, 1.167, 0.233], [1.555, 7.104, 1.96], [3.704, 9.128, 3.26], [9.307, 5.86, 2.003], [7.631, 1.941, 6.981], [5.861, 3.863, 6.531], [8.646, 8.792, 1.682], [2.622, 1.579, 3.118], [9.271, 1.473, 2.259], [8.317, 2.7, 4.442], [2.413, 5.708, 0.284], [3.483, 7.991, 9.882], [0.202, 4.827, 9.513], [4.232, 5.437, 5.43], [2.128, 1.044, 8.0], [3.212, 2.652, 5.867], [4.615, 1.67, 1.346], [5.604, 9.096, 1.408], [5.083, 9.385, 7.898], [5.167, 4.767, 0.686], [6.582, 5.614, 2.97], [1.597, 4.176, 4.879], [8.103, 8.699, 8.506], [5.569, 0.461, 5.485], [9.479, 2.48, 9.028], [1.634, 7.178, 4.886], [3.149, 7.611, 7.071], [9.29, 6.668, 7.212]], "Sc": [[6.912, 9.844, 7.238], [4.022, 0.878, 6.634]], "Si": [[3.35, 2.525, 1.937], [9.553, 7.998, 8.045], [8.001, 2.273, 2.889], [6.7, 9.891, 4.351], [3.0, 7.003, 1.14], [7.126, 6.806, 4.216], [8.667, 1.615, 5.616], [4.959, 8.284, 2.69], [7.836, 5.239, 1.747], [1.61, 3.163, 6.122], [5.969, 0.802, 1.455], [2.029, 8.118, 6.084], [1.265, 0.493, 6.704], [5.427, 5.487, 6.498], [6.178, 5.311, 9.381], [9.782, 3.956, 8.159], [7.241, 3.535, 7.28], [8.53, 5.904, 6.011], [9.863, 9.873, 1.918], [4.927, 5.169, 2.24], [2.36, 0.061, 3.708]]}}, "structure_relaxed_by_dft": {"cubic_cell_side_angstrom": 9.898, "positions_angstrom": {"Al": [[3.337, 4.148, 4.651], [2.11, 4.204, 9.41], [8.142, 7.881, 0.296], [4.292, 7.764, 8.334], [1.329, 1.574, 9.544], [0.486, 7.437, 3.559], [7.888, 2.684, 0.11], [0.588, 6.17, 0.728]], "N": [[3.951, 3.929, 2.909], [0.426, 1.808, 6.079], [8.71, 4.32, 6.833], [8.816, 6.7, 4.462], [4.304, 6.764, 2.24], [7.81, 3.563, 1.765], [6.265, 8.265, 3.817], [6.746, 1.1, 2.993], [2.354, 2.789, 0.577], [0.699, 8.836, 7.055], [6.808, 6.228, 5.804], [6.986, 3.843, 8.904], [0.837, 9.31, 3.235], [8.072, 0.051, 5.362], [1.522, 3.828, 7.696], [2.446, 9.779, 5.501], [5.281, 6.096, 8.139], [7.288, 6.24, 0.423]], "O": [[0.765, 0.207, 0.504], [9.881, 7.482, 9.568], [6.986, 1.178, 0.243], [1.567, 7.132, 1.955], [3.683, 9.134, 3.22], [9.308, 5.916, 2.027], [7.637, 1.932, 6.973], [5.897, 3.871, 6.5], [8.629, 8.826, 1.653], [2.594, 1.578, 3.111], [9.282, 1.494, 2.221], [8.343, 2.69, 4.437], [2.42, 5.712, 0.296], [3.479, 8.004, 9.881], [0.207, 4.825, 9.534], [4.211, 5.431, 5.454], [2.153, 1.019, 7.976], [3.211, 2.644, 5.884], [4.628, 1.68, 1.387], [5.6, 9.109, 1.401], [5.081, 9.346, 7.853], [5.174, 4.746, 0.719], [6.591, 5.627, 2.986], [1.581, 4.178, 4.902], [8.101, 8.685, 8.487], [5.556, 0.455, 5.467], [9.476, 2.484, 9.021], [1.632, 7.172, 4.866], [3.118, 7.565, 7.077], [9.293, 6.666, 7.208]], "Sc": [[6.903, 9.825, 7.209], [4.012, 0.841, 6.598]], "Si": [[3.35, 2.525, 1.954], [9.556, 7.988, 8.042], [8.027, 2.283, 2.884], [6.708, 0.007, 4.337], [3.002, 7.015, 1.136], [7.116, 6.832, 4.234], [8.684, 1.611, 5.61], [4.957, 8.292, 2.68], [7.85, 5.261, 1.756], [1.616, 3.16, 6.139], [5.978, 0.807, 1.463], [2.022, 8.097, 6.078], [1.265, 0.477, 6.7], [5.421, 5.475, 6.504], [6.166, 5.292, 9.396], [9.798, 3.96, 8.176], [7.246, 3.519, 7.291], [8.524, 5.914, 6.012], [9.855, 9.89, 1.894], [4.925, 5.171, 2.262], [2.338, 0.061, 3.689]]}}, "run_times": ["a learned potential's quench at 7 K/ps in LAMMPS, 4 melts to a run, 4 runs (396 to 399 atoms): 4,995 to 5,116 s each on 4 vCPUs (AMD EPYC).", "a learned potential's quench of 6 small cells in LAMMPS (79 atoms): 211 s on 4 vCPUs (AMD EPYC).", "r²SCAN relaxation, 6 runs (77 to 82 atoms): 16 to 72 s each on 16 vCPUs (AMD EPYC, Intel Xeon).", "r²SCAN single point, 6 runs (77 to 82 atoms): 6 to 13 s each on 16 vCPUs (AMD EPYC, Intel Xeon).", "HSE06 single point, 6 runs (77 to 82 atoms): 11 to 17 s each on 16 vCPUs (AMD EPYC, Intel Xeon)."]}